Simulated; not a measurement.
{"formula": "Cm2Tc2O7", "space_group": "Fd-3m", "property": "magnetic ordering temperature, exchange couplings and magnons", "method": {"name": "r²SCAN linear response, with a classical Monte Carlo", "program": "The DFT code and UppASD 6.0.2", "known_error": "On insulators it came within a fifth of the measured ordering temperature for 10 of 16 in our first test, but within a quarter for only 3 of 11 in a second, where it gave 0.5 to 5 times the measured one."}, "notes": ["These values belong to the calculated collinear order, which may well not be the real one, and another order would have others.", "The spins are turned slightly, with all the electrons free to relax, and the energy is mapped on E = −Σ J e·e over pairs of unit vectors, so a positive J favours parallel spins.", "The response is on a k-mesh of 32 points, with 452 empty bands and a smearing of 0.05 eV.", "The Curie–Weiss temperature is much rougher than an ordering temperature, and can have the wrong sign where couplings compete.", "The remaining notes are on the crystal's structure and ground state.", "Nearly all the compounds of Cm from which the hull is built are copies of like elements' compounds, so a missing competing phase is likelier than usual.", "r²SCAN can choose the wrong magnetic order, or give one to a crystal that really has none."], "caution": "Some of these results are doubtful; see the notes after them.", "structure": {"origin_choice": 2, "cell": {"a": 10.408}, "sites": [["Cm", "16c", 0, 0, 0], ["Tc", "16d", 0.5, 0.5, 0.5], ["O", "8a", 0.125, 0.125, 0.125], ["O", "48f", 0.4191, 0.125, 0.125]], "relaxed_in": "r²SCAN", "starting_structure": "a guess, made by putting other elements into another crystal's structure, with its cell estimated from like compounds, by learned potentials and a fit to DFT's volumes"}, "values": {"neel_temperature_K": null}, "ground_state": {"method": "r²SCAN", "program": "dft", "energy_above_hull_meV_per_atom": 0, "magnetic_order": "antiferromagnetic"}, "notes_on_the_results": {"notes": ["Because of the f moments of Cm, none of the figures below is given as a value.", "In this calculation it is an insulator. Its spins are Cm 6.94 and Tc 2.60 μB, as the DFT code shares out the whole cell's spin among its atoms, which gives them much of what they induce around them. Spin–orbit coupling is left out, and the functional describes the f moments of Cm badly, so what follows may be far from the truth.", "The chief couplings in meV, each with the first atom's number of such neighbours and how their spins lie: Cm–Cm −5.0 (6 at 3.68 Å, 67% opposed); Cm–Tc +0.2 to +0.9 (6 at 3.68 Å, 33% opposed), −0.12 (6 at 5.20 Å, 67% opposed); Tc–Tc −18.0 (2 at 3.68 Å, opposed), −7.9 (2 at 3.68 Å, opposed), −3.3 (2 at 3.68 Å, parallel), −0.7 to −0.2 (12 at 6.37 Å, 33% opposed), −0.9 (6 at 7.36 Å, 67% opposed), +0.4 (4 at 7.36 Å, opposed), −0.3 (2 at 7.36 Å, parallel).", "All of one atom's couplings add up to: Cm +12.1, Tc +47.5 meV. In such a sum each counts as positive where it favours this order. The model fades them out between 7 and 14 Å, and each sum is of the faded ones, though the chief couplings are given whole. Pairs that the crystal's symmetry relates have different couplings in this order, which no Heisenberg model on a rigid lattice would give. The couplings are therefore averaged for all but the magnons, and then add up to: Cm +11.6, Tc +20.9 meV. In the model, parallel spins lie 32 meV per spin above this order, with the structure held.", "Cooled in UppASD, the model ends in a spiral or canted state, 0.08 meV per spin below this order. That gain is 0.9% of the cooled state's energy. In that state the Tc–Tc pairs at 3.68 Å that are opposed in this order have a mean cosine of −0.50, and the Tc–Tc pairs at 3.68 Å that are parallel in this order have a mean cosine of 0.00.", "In a classical Monte Carlo (UppASD) the cooled state orders at 7.4 K, against 83 K in mean field. That state isn't the collinear order that was calculated. Couplings from small turns may not hold so far from the calculated order, so they suggest only that turning some spins would lower it. Many other orders have almost the same energy, and the order in which the simulated sample began may only be frozen in, so the Monte Carlo's figure is an upper bound. The Curie–Weiss temperature is −131 K for these classical spins.", "With the same couplings, quantum spins that all had one S would have mean-field and Curie–Weiss temperatures (S + 1)/S times as large as these classical ones. But the model's moments differ in size, and if the real spins do too, no such factor holds.", "The remaining notes are on the crystal's structure and ground state.", "In its magnetic order, a distortion shifts atoms by up to 0.03 Å, which is averaged out in the structure that is given.", "Without a U, the gap in r²SCAN of a compound with moments on an open d shell can be several times too narrow."]}, "run_times": {"this_property": ["r²SCAN single point (44 atoms, 36 k-points, spin-polarised, light settings): 59 s on 16 vCPUs (Intel Xeon).", "r²SCAN single point with exchange couplings (44 atoms, 32 k-points, spin-polarised): 41 min on 16 vCPUs (Intel Xeon).", "UppASD, classical Heisenberg Monte Carlo temperature scan with the model's ground state and spin waves (16 spins and 2,560 couplings per cell, supercells of some thousands of spins): 46 s on 16 vCPUs (AMD EPYC).", "Together these used 11 vCPU-hours."]}}